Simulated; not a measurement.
{"formula": "Y11Ir4Zn9", "space_group": "Cmmm", "property": "Bader charges", "method": {"name": "r²SCAN, with Bader's analysis of the density", "program": "our DFT code", "known_error": "In our tests on over 100 crystals, our DFT code's and VASP's mean charges of an element differed by 0.01 e in the median, and by about 0.3 e at most, in perchlorates, where our DFT code's match a calculation with all the electrons."}, "notes": ["Sites are numbered by element in the order of the structure's list, and are given only where an element's atoms differ by 0.05 e or more.", "A Bader charge is not an oxidation state: in a salt it's usually smaller, and in an alloy it also counts how the atoms share the space.", "Our own script averages the atoms' charges, and gives any maximum of the density on a bond between two like atoms of a non-metal or metalloid to those atoms.", "Electrons between the atoms, as in an electride, count as an atom's unless the density has a maximum there.", "The values leave out spin–orbit coupling."], "values": {"mean_charges_e": {"Y": 1.54, "Ir": -1.95, "Zn": -1.02}, "charges_of_unlike_sites_e": {"Y1": 1.46, "Y2": 1.64, "Y3": 1.43, "Y4": 1.66, "Y5": 1.5, "Zn1": 0.08, "Zn2": -1.14, "Zn3": -1.17}, "mean_basin_volumes_Å3": {"Y": 16.5, "Ir": 27.8, "Zn": 25.1}}, "structure": {"cell": {"a": 13.72, "b": 20.371, "c": 3.714}, "sites": [["Y", "2a", 0, 0, 0], ["Y", "4g", 0.2809, 0, 0], ["Y", "4i", 0, 0.1722, 0], ["Y", "4i", 0, 0.3656, 0], ["Y", "8p", 0.248, 0.1679, 0], ["Ir", "8q", 0.1439, 0.4077, 0.5], ["Zn", "2c", 0.5, 0, 0.5], ["Zn", "8q", 0.1056, 0.265, 0.5], ["Zn", "8q", 0.1335, 0.0761, 0.5]], "relaxed_in": "r²SCAN", "starting_structure": "a guess, made by putting other elements into a known structure and scaling its cell"}, "ground_state": {"method": "r²SCAN", "program": "our DFT code", "energy_above_hull_meV_per_atom": 64, "magnetic_order": "none"}, "run_times": {"this_property": ["Our DFT code, r²SCAN single point with Bader charges (24 atoms, 168 k-points): 43 s on 16 vCPUs (Intel Xeon)."]}}